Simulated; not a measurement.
{"series": "Au clusters on bare β-Mo₂N(001)", "what_changes": "the number of atoms", "about": "These values are gathered from the members' own records, and the series may have further members that aren't given here. A pair of members is compared in the methods that have both. The methods disagree on it if two put it in opposite orders, each by more than any stated margin, and it's otherwise too close to tell if one is within that margin. Signs are counted likewise. A percentage is null where the mean size is within the margin. Agreement between methods doesn't show that they're right.", "quantities": [{"quantity": "binding of the last atom, against a lone adatom, in eV", "methods_and_checks": ["Slab DFT in our DFT code, on the lowest flat and heaped clusters that a search with learned potentials and DFT found. Each semilocal method relaxed those, and any hybrid's or VASP's values are single points. A positive binding is a gain. One that breaks or much stretches a bond of the slab counts as reacted, and is used only where no other was found, or where most clusters react. A cluster is heaped if an atom sits on top of others, or stands over 1.2 Å above one and clearly further from the slab, so an upright one counts. Any other is called flat, and can be tilted, puckered or even three-dimensional. Either may be a saddle. This method missed our own marks against measurements. In r²SCAN+rVV10, dimers' binding on metals had a median error of 47% (0.09 eV; always guessing the measured median gives 34%), too strong in 6 of 14, with the right sign in 10 of 11 changes over 0.1 eV. Lone atoms' binding, nearly all on metals, had a median error of 26% (0.53 eV; always guessing the measured median gives 15%), too strong in 21 of 26, with the right sign in 48 of 62 changes over 0.1 eV. Whether the flat cluster of six is the lower gave the observed wetting in 50 of 59 pairs, and wrongly said 'wets' in 9 and 'does not wet' in 0, while guessing that metals alone are wetted gets 50. No nitride, silica or passivated face was among these. The search can miss a form's lowest cluster, and the slab, its mesh or a sheet's cell can be too small. A search of twice the effort from another seed, on 25 random pairs whose surface mostly stays intact, ended over 0.1 eV lower for 8 of 129 structures and as much higher for 1 (by at most 1.2 eV, or 11% of that one's binding against free atoms). It found 6 forms that the first hadn't, and missed 3. With a denser mesh (and a metal one layer thicker) or a wider sheet, the binding per atom of 12 clusters of four against free atoms moved by at most 0.09 eV (2%). Heaped less flat moved by at most 0.11 eV (10% of its mean size), but for one case whose new search missed the lowest heap, by 2.0 eV."], "members": [{"member": "2 atoms", "note": "Its own record lists doubts.", "PBEsol": -1.8, "r²SCAN+rVV10": -1.76, "RPBE": -1.2}, {"member": "3 atoms", "note": "Its flat form's atoms differ in height by 1.0 Å, so that form isn't a level layer. Its heaped form is an upright chain, and not a compact mound. Its own record lists doubts.", "PBEsol": 1.2, "r²SCAN+rVV10": 1.2, "RPBE": 0.51}, {"member": "4 atoms", "note": "Its own record lists doubts.", "PBEsol": 0.21, "r²SCAN+rVV10": 0.3, "RPBE": 0.08}, {"member": "5 atoms", "note": "Its own record lists doubts.", "PBEsol": 0.48, "r²SCAN+rVV10": 0.56, "RPBE": 0.32}, {"member": "6 atoms", "note": "Its flat form's atoms differ in height by 1.0 Å, so that form isn't a level layer. Its own record lists doubts.", "PBEsol": -0.65, "r²SCAN+rVV10": -0.64, "RPBE": -0.69}], "agreement": {"margin": 0.05, "all methods": {"on_each_member's_sign": {"agree": 5, "disagree": 0}, "on_each_pair's_order": {"agree": 10, "disagree": 0}}, "r²SCAN+rVV10 against PBEsol": {"on_each_member's_sign": {"agree": 5, "disagree": 0}, "on_each_pair's_order": {"agree": 10, "disagree": 0}, "mean_difference": 0.044, "mean_absolute_difference_as_percent_of_the_mean_size": 5.1, "mean_absolute_difference_in_changes_between_members_as_percent_of_their_mean_size": 3.5}, "RPBE against PBEsol": {"on_each_member's_sign": {"agree": 5, "disagree": 0}, "on_each_pair's_order": {"agree": 10, "disagree": 0}, "mean_difference": -0.084, "mean_absolute_difference_as_percent_of_the_mean_size": 37.3, "mean_absolute_difference_in_changes_between_members_as_percent_of_their_mean_size": 37.9}}}, {"quantity": "energy per atom over the bulk metal, in eV", "methods_and_checks": ["Slab DFT in our DFT code, on the lowest flat and heaped clusters that a search with learned potentials and DFT found. Each semilocal method relaxed those, and any hybrid's or VASP's values are single points. A positive binding is a gain. One that breaks or much stretches a bond of the slab counts as reacted, and is used only where no other was found, or where most clusters react. A cluster is heaped if an atom sits on top of others, or stands over 1.2 Å above one and clearly further from the slab, so an upright one counts. Any other is called flat, and can be tilted, puckered or even three-dimensional. Either may be a saddle. This method missed our own marks against measurements. In r²SCAN+rVV10, dimers' binding on metals had a median error of 47% (0.09 eV; always guessing the measured median gives 34%), too strong in 6 of 14, with the right sign in 10 of 11 changes over 0.1 eV. Lone atoms' binding, nearly all on metals, had a median error of 26% (0.53 eV; always guessing the measured median gives 15%), too strong in 21 of 26, with the right sign in 48 of 62 changes over 0.1 eV. Whether the flat cluster of six is the lower gave the observed wetting in 50 of 59 pairs, and wrongly said 'wets' in 9 and 'does not wet' in 0, while guessing that metals alone are wetted gets 50. No nitride, silica or passivated face was among these. The search can miss a form's lowest cluster, and the slab, its mesh or a sheet's cell can be too small. A search of twice the effort from another seed, on 25 random pairs whose surface mostly stays intact, ended over 0.1 eV lower for 8 of 129 structures and as much higher for 1 (by at most 1.2 eV, or 11% of that one's binding against free atoms). It found 6 forms that the first hadn't, and missed 3. With a denser mesh (and a metal one layer thicker) or a wider sheet, the binding per atom of 12 clusters of four against free atoms moved by at most 0.09 eV (2%). Heaped less flat moved by at most 0.11 eV (10% of its mean size), but for one case whose new search missed the lowest heap, by 2.0 eV."], "members": [{"member": "2 atoms", "note": "Its own record lists doubts.", "PBEsol": 0.66, "r²SCAN+rVV10": 0.72, "RPBE": 0.15}, {"member": "3 atoms", "note": "Its flat form's atoms differ in height by 1.0 Å, so that form isn't a level layer. Its heaped form is an upright chain, and not a compact mound. Its own record lists doubts.", "PBEsol": -0.04, "r²SCAN+rVV10": 0.02, "RPBE": -0.22}, {"member": "4 atoms", "note": "Its own record lists doubts.", "PBEsol": -0.14, "r²SCAN+rVV10": -0.1, "RPBE": -0.3}, {"member": "5 atoms", "note": "Its own record lists doubts.", "PBEsol": -0.26, "r²SCAN+rVV10": -0.22, "RPBE": -0.39}, {"member": "6 atoms", "note": "Its flat form's atoms differ in height by 1.0 Å, so that form isn't a level layer. Its own record lists doubts.", "PBEsol": -0.15, "r²SCAN+rVV10": -0.11, "RPBE": -0.29}], "agreement": {"margin": 0.04, "all methods": {"on_each_member's_sign": {"agree": 4, "disagree": 0, "too_close_to_tell": 1}, "on_each_pair's_order": {"agree": 9, "disagree": 0, "too_close_to_tell": 1}}, "r²SCAN+rVV10 against PBEsol": {"on_each_member's_sign": {"agree": 4, "disagree": 0, "too_close_to_tell": 1}, "on_each_pair's_order": {"agree": 9, "disagree": 0, "too_close_to_tell": 1}, "mean_difference": 0.048, "mean_absolute_difference_as_percent_of_the_mean_size": 19.2, "mean_absolute_difference_in_changes_between_members_as_percent_of_their_mean_size": 3.1}, "RPBE against PBEsol": {"on_each_member's_sign": {"agree": 4, "disagree": 0, "too_close_to_tell": 1}, "on_each_pair's_order": {"agree": 9, "disagree": 0, "too_close_to_tell": 1}, "mean_difference": -0.224, "mean_absolute_difference_as_percent_of_the_mean_size": 89.6, "mean_absolute_difference_in_changes_between_members_as_percent_of_their_mean_size": 41.0}}}, {"quantity": "heaped less flat, for the whole cluster (positive if flat is lower), in eV", "methods_and_checks": ["Slab DFT in our DFT code, on the lowest flat and heaped clusters that a search with learned potentials and DFT found. Each semilocal method relaxed those, and any hybrid's or VASP's values are single points. A positive binding is a gain. One that breaks or much stretches a bond of the slab counts as reacted, and is used only where no other was found, or where most clusters react. A cluster is heaped if an atom sits on top of others, or stands over 1.2 Å above one and clearly further from the slab, so an upright one counts. Any other is called flat, and can be tilted, puckered or even three-dimensional. Either may be a saddle. This method missed our own marks against measurements. In r²SCAN+rVV10, dimers' binding on metals had a median error of 47% (0.09 eV; always guessing the measured median gives 34%), too strong in 6 of 14, with the right sign in 10 of 11 changes over 0.1 eV. Lone atoms' binding, nearly all on metals, had a median error of 26% (0.53 eV; always guessing the measured median gives 15%), too strong in 21 of 26, with the right sign in 48 of 62 changes over 0.1 eV. Whether the flat cluster of six is the lower gave the observed wetting in 50 of 59 pairs, and wrongly said 'wets' in 9 and 'does not wet' in 0, while guessing that metals alone are wetted gets 50. No nitride, silica or passivated face was among these. The search can miss a form's lowest cluster, and the slab, its mesh or a sheet's cell can be too small. A search of twice the effort from another seed, on 25 random pairs whose surface mostly stays intact, ended over 0.1 eV lower for 8 of 129 structures and as much higher for 1 (by at most 1.2 eV, or 11% of that one's binding against free atoms). It found 6 forms that the first hadn't, and missed 3. With a denser mesh (and a metal one layer thicker) or a wider sheet, the binding per atom of 12 clusters of four against free atoms moved by at most 0.09 eV (2%). Heaped less flat moved by at most 0.11 eV (10% of its mean size), but for one case whose new search missed the lowest heap, by 2.0 eV."], "members": [{"member": "3 atoms", "note": "Its flat form's atoms differ in height by 1.0 Å, so that form isn't a level layer. Its heaped form is an upright chain, and not a compact mound. Its own record lists doubts.", "PBEsol": 3.15, "r²SCAN+rVV10": 3.23, "RPBE": 1.95}, {"member": "4 atoms", "note": "Its own record lists doubts.", "PBEsol": 1.59, "r²SCAN+rVV10": 1.7, "RPBE": 1.03}], "agreement": {"margin": 0.05, "all methods": {"on_each_member's_sign": {"agree": 2, "disagree": 0}, "on_each_pair's_order": {"agree": 1, "disagree": 0}}, "r²SCAN+rVV10 against PBEsol": {"on_each_member's_sign": {"agree": 2, "disagree": 0}, "on_each_pair's_order": {"agree": 1, "disagree": 0}, "mean_difference": 0.095, "mean_absolute_difference_as_percent_of_the_mean_size": 4.0, "mean_absolute_difference_in_changes_between_members_as_percent_of_their_mean_size": 1.9}, "RPBE against PBEsol": {"on_each_member's_sign": {"agree": 2, "disagree": 0}, "on_each_pair's_order": {"agree": 1, "disagree": 0}, "mean_difference": -0.88, "mean_absolute_difference_as_percent_of_the_mean_size": 37.1, "mean_absolute_difference_in_changes_between_members_as_percent_of_their_mean_size": 41.0}}}]}